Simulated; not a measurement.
{"subject": "Diffusion of the Si vacancy along the Σ5 (310)[001] symmetric tilt boundary of CoSi2 (fluorite)", "series": ["Vacancies, alone or with a guest, diffusing along the Σ5 (310)[001] symmetric tilt boundary of CoSi2 (fluorite), in which the moving element changes", "Diffusion of the Si vacancy along grain boundaries of CoSi2 (fluorite), in which the boundary changes"], "method": "Plane-wave PAW r²SCAN, at a cutoff of 510 eV, with no spin–orbit coupling, zero-point energy, tunnelling or entropy. The periodic cell has 174 sites and one defect, 8.4 Å from its images. Its size is fixed, as are the atoms at its second boundary, 12.4 Å away. The perfect crystal's cell has 96 sites, and meshes that are about as dense. The perfect crystal's lowest form was also relaxed in r²SCAN in a cell of 324 sites. That changes its lowest energy by -0.12 eV in r²SCAN, and the segregation energies count from there. PBEsol and RPBE take r²SCAN's change. The perfect crystal's barriers are still the smaller cell's. A learned potential proposed the defect's forms and the hops between them, some of several atoms at once, within about 4.5 Å of the boundary. An optimiser of ours then relaxed on r²SCAN's forces the forms that might be lowest, and the forms and saddles of the lowest routes, aiming at 0.03 eV/Å, on 4 k-points and with a Gaussian smearing of 0.25 eV. Those runs had no spin. For some lesser hop it found only a path that stays under the route's top, and no saddle. Each relaxed hop was traced from end to end, in steps that move no atom by more than about 1 Å, so a short one may have no points but its ends and its top. No frequencies were calculated. Each energy is a single point on 26 k-points, with a search for lower electronic states, extrapolated from a smearing of 0.15 eV. There the program solves a few k-points and interpolates to the rest, and the search's trials take a coarser mesh. The other methods are such single points on r²SCAN's deciding structures, on 26 k-points, scaled to their own volume of CoSi2: PBEsol (390 eV, lengths × 0.9993) and RPBE (390 eV, lengths × 1.0144). Lengths, charges and moments are r²SCAN's. A route is a chain of hops that carries the defect on without end, at least partly along the named direction, and its migration barrier is its highest point over that defect's lowest form. Either element could hop into the vacancy, making antisites near it (up to three in the search's starts), so the defect is any such group that lacks one Si atom, and it travels whole. Routes that need a second vacancy are left out. The clean boundary has the crystal's composition, and a strongly bound defect may mean that a real one doesn't. Each migration barrier counts from the lowest state in its own cell, so where the boundary binds the mover it can have a higher one than the crystal and still carry more.", "known_errors": "In random cases without a gap, a second search, twice as hard and on another potential, changed the easiest direction's value by 0.03 eV on average (2% of the mean value), and by over 0.1 eV in 4 of 32, and the other direction's by 0.02 eV on average (1% of the mean value), and by over 0.1 eV in 3 of 32. In tests, mostly of metals' grain boundaries, a new search in a cell of about twice the area changed the easiest direction's value by 0.15 eV on average (8% of the mean value), and by over 0.1 eV in 7 of 12, and the other direction's by 0.13 eV on average (6% of the mean value), and by over 0.1 eV in 3 of 11. One ordered boundary or interface at 0 K isn't a real one, which is more disordered and has many routes. ", "lab_check": "Too few measurements could be compared to pass or fail our migration barriers in conducting compounds. The mean error of r²SCAN was 1.56 eV for 3 loosely measured activation energies of guests in films of TiN (205% of their size, with all of ours too high). Such measurements disagree widely, and a film may have open gaps between its grains.", "clean_boundary": {"method": "r²SCAN", "crystal": "fluorite", "sigma": 5, "disorientation_deg": 36.87, "energy_J_m2": 1.29, "excess_volume_A": 0.22, "roomiest_hole_radius_A": 2.49, "roomiest_hole_radius_in_the_bulk_A": 2.3, "repeat_in_coincidence_cells": 2, "found_by": "A search of 6,984 trials on interatomic potentials, ranked by the learned PET-MAD, varied the grains' slide, the boundary's number of atoms and its repeat, at the crystal's composition. r²SCAN relaxed the lowest candidates, and this is the lowest of those that ended soundly, or the simplest that ties with it. Another form lies within 3% of its energy."}, "in_the_perfect_crystal": [{"defect": "the Si vacancy", "searched": {"PET-MAD": {"starts": 70, "forms": 35, "paths": 66}, "r²SCAN": {"forms": 8, "paths": 1, "further_tops_looked_at": 3}}, "forms": [{"form": "A", "emptiest_Si_site_before_it_was_emptied": {"neighbours_A": {"Co": [2.3, 2.3, 2.3, 2.3], "Si": [2.66, 2.66, 2.66, 2.66, 2.66, 2.66]}, "next_atom_beyond_those_A": 3.76, "Voronoi_volume_A3": 13.5}, "nearest_atom_to_that_site_now_A": 2.15, "over_the_lowest_form_eV": {"r²SCAN": 0.0}}, {"form": "B", "antisites": ["Co on Si, 2.3 Å from the empty site"], "element_of_the_empty_site": "Co", "emptiest_Co_site_before_it_was_emptied": {"neighbours_A": {"Si": [2.3, 2.3, 2.3, 2.3, 2.3, 2.3, 2.3, 2.3]}, "next_atom_beyond_those_A": 3.76, "Voronoi_volume_A3": 10.6}, "nearest_atom_to_that_site_now_A": 2.14, "over_the_lowest_form_eV": {"r²SCAN": 0.69}}, {"form": "C", "atoms_between_sites": ["Co"], "element_of_the_empty_site": "Co", "emptiest_Co_site_before_it_was_emptied": {"neighbours_A": {"Si": [2.3, 2.3, 2.3, 2.3, 2.3, 2.3, 2.3, 2.3]}, "next_atom_beyond_those_A": 3.76, "Voronoi_volume_A3": 10.6}, "nearest_atom_to_that_site_now_A": 2.27, "host_atoms_well_off_their_sites": 1, "over_the_lowest_form_eV": {"r²SCAN": 0.75}}, {"form": "D", "antisites": ["Co on Si, 4.4 Å from the empty site"], "element_of_the_empty_site": "Co", "emptiest_Co_site_before_it_was_emptied": {"neighbours_A": {"Si": [2.3, 2.3, 2.3, 2.3, 2.3, 2.3, 2.3, 2.3]}, "next_atom_beyond_those_A": 3.76, "Voronoi_volume_A3": 10.6}, "nearest_atom_to_that_site_now_A": 2.28, "over_the_lowest_form_eV": {"r²SCAN": 0.75}}, {"form": "E", "atoms_between_sites": ["Co"], "element_of_the_empty_site": "Co", "emptiest_Co_site_before_it_was_emptied": {"neighbours_A": {"Si": [2.3, 2.3, 2.3, 2.3, 2.3, 2.3, 2.3, 2.3]}, "next_atom_beyond_those_A": 3.76, "Voronoi_volume_A3": 10.6}, "nearest_atom_to_that_site_now_A": 2.23, "host_atoms_well_off_their_sites": 1, "over_the_lowest_form_eV": {"r²SCAN": 1.16}}, {"form": "F", "antisites": ["Co on Si, 4.6 Å from the empty site", "Si on Co, 2.3 Å from the empty site"], "element_of_the_empty_site": "Si", "emptiest_Si_site_before_it_was_emptied": {"neighbours_A": {"Co": [2.3, 2.3, 2.3, 2.3], "Si": [2.66, 2.66, 2.66, 2.66, 2.66, 2.66]}, "next_atom_beyond_those_A": 3.76, "Voronoi_volume_A3": 13.5}, "nearest_atom_to_that_site_now_A": 1.99, "over_the_lowest_form_eV": {"r²SCAN": 1.93}}, {"form": "G", "emptiest_Si_site_before_it_was_emptied": {"neighbours_A": {"Co": [2.3, 2.3, 2.3, 2.3], "Si": [2.66, 2.66, 2.66, 2.66, 2.66, 2.66]}, "next_atom_beyond_those_A": 3.76, "Voronoi_volume_A3": 13.5}, "nearest_atom_to_that_site_now_A": 2.07, "host_atoms_well_off_their_sites": 1, "over_the_lowest_form_eV": {"r²SCAN": 2.36}}, {"form": "H", "antisites": ["Co on Si, 3.8 Å from the empty site", "Si on Co, 4.4 Å from the empty site"], "element_of_the_empty_site": "Si", "emptiest_Si_site_before_it_was_emptied": {"neighbours_A": {"Co": [2.3, 2.3, 2.3, 2.3], "Si": [2.66, 2.66, 2.66, 2.66, 2.66, 2.66]}, "next_atom_beyond_those_A": 3.76, "Voronoi_volume_A3": 13.5}, "nearest_atom_to_that_site_now_A": 2.13, "over_the_lowest_form_eV": {"r²SCAN": 2.61}}], "main_hops": [{"hop": 1, "between_forms": ["A", "A"], "atoms_that_move_A": [["Si", 2.74]], "Si_at_the_top": {"neighbours_A": {"Co": [2.1, 2.1]}, "next_atom_beyond_those_A": 2.74, "Voronoi_volume_A3": 15.8, "Bader_charge_e": 0.88}, "top_over_its_two_ends_eV": {"r²SCAN": [1.91, 1.91]}, "top_over_the_lowest_form_eV": {"r²SCAN": 1.91}}], "lowest_route_in_any_direction": {"hops_in_a_repeat": 2, "repeat_A": 3.76, "highest_hop": 1, "migration_barrier_eV": {"r²SCAN": 1.91, "PBEsol": 1.73, "RPBE": 1.64}}}], "at_the_boundary": [{"defect": "the Si vacancy", "searched": {"PET-MAD": {"starts": 824, "forms": 367, "paths": 777}, "r²SCAN": {"forms": 21, "paths": 10, "further_tops_looked_at": 34}}, "forms": [{"form": "A", "antisites": ["Si on Co, 2.6 Å from the empty site"], "atoms_between_sites": ["Co", "Co"], "element_of_the_empty_site": "Co", "emptiest_Co_site_before_it_was_emptied": {"height_A": 1.21, "neighbours_A": {"Si": [2.22, 2.25, 2.26, 2.29, 2.38, 2.51, 2.53], "Co": [2.49, 2.63]}, "next_atom_beyond_those_A": 3.22, "Voronoi_volume_A3": 11.5}, "nearest_atom_to_that_site_now_A": 1.99, "host_atoms_well_off_their_sites": 2, "over_the_lowest_form_eV": {"r²SCAN": 0.0}}, {"form": "B", "emptiest_Si_site_before_it_was_emptied": {"height_A": 0.02, "neighbours_A": {"Co": [2.24, 2.26, 2.27], "Si": [2.42, 2.46, 2.46, 2.66]}, "next_atom_beyond_those_A": 2.93, "Voronoi_volume_A3": 13.5}, "nearest_atom_to_that_site_now_A": 2.2, "over_the_lowest_form_eV": {"r²SCAN": 0.13}}, {"form": "C", "emptiest_Si_site_before_it_was_emptied": {"height_A": 0.02, "neighbours_A": {"Co": [2.24, 2.26, 2.27], "Si": [2.42, 2.46, 2.46, 2.66]}, "next_atom_beyond_those_A": 2.93, "Voronoi_volume_A3": 13.5}, "nearest_atom_to_that_site_now_A": 2.2, "over_the_lowest_form_eV": {"r²SCAN": 0.14}}, {"form": "D", "emptiest_Si_site_before_it_was_emptied": {"height_A": 0.96, "neighbours_A": {"Co": [2.18], "Si": [2.39, 2.44, 2.46, 2.51, 2.67, 2.7]}, "next_atom_beyond_those_A": 3.3, "Voronoi_volume_A3": 15.0}, "nearest_atom_to_that_site_now_A": 2.13, "over_the_lowest_form_eV": {"r²SCAN": 0.49}}, {"form": "E", "antisites": ["Co on Si, 2.7 Å from the empty site"], "atoms_between_sites": ["Co", "Si", "Si", "Si"], "element_of_the_empty_site": "Si", "emptiest_Si_site_before_it_was_emptied": {"height_A": 0.01, "neighbours_A": {"Co": [2.25, 2.26, 2.31, 2.32], "Si": [2.42, 2.43, 2.67]}, "next_atom_beyond_those_A": 3.09, "Voronoi_volume_A3": 13.7}, "nearest_atom_to_that_site_now_A": 1.63, "host_atoms_well_off_their_sites": 4, "over_the_lowest_form_eV": {"r²SCAN": 1.07}}, {"form": "F", "emptiest_Si_site_before_it_was_emptied": {"height_A": 0.02, "neighbours_A": {"Co": [2.24, 2.26, 2.27], "Si": [2.42, 2.46, 2.46, 2.66]}, "next_atom_beyond_those_A": 2.93, "Voronoi_volume_A3": 13.5}, "nearest_atom_to_that_site_now_A": 2.02, "host_atoms_well_off_their_sites": 4, "over_the_lowest_form_eV": {"r²SCAN": 1.19}}, {"form": "G", "emptiest_Si_site_before_it_was_emptied": {"height_A": 1.98, "neighbours_A": {"Co": [2.29, 2.31, 2.38, 2.5], "Si": [2.46, 2.59, 2.6, 2.61, 2.64, 2.69]}, "next_atom_beyond_those_A": 3.67, "Voronoi_volume_A3": 13.4}, "nearest_atom_to_that_site_now_A": 1.67, "host_atoms_well_off_their_sites": 1, "over_the_lowest_form_eV": {"r²SCAN": 1.36}}, {"form": "H", "emptiest_Si_site_before_it_was_emptied": {"height_A": 1.17, "neighbours_A": {"Co": [2.21, 2.3, 2.38], "Si": [2.41, 2.56, 2.59, 2.6, 2.67, 2.79]}, "next_atom_beyond_those_A": 3.48, "Voronoi_volume_A3": 13.8}, "nearest_atom_to_that_site_now_A": 2.2, "over_the_lowest_form_eV": {"r²SCAN": 1.44}}, {"form": "I", "emptiest_Si_site_before_it_was_emptied": {"height_A": 0.19, "neighbours_A": {"Co": [2.34, 2.4, 2.51, 2.51, 2.52], "Si": [2.54, 2.56, 2.58, 2.66, 2.94]}, "next_atom_beyond_those_A": 3.38, "Voronoi_volume_A3": 13.6}, "nearest_atom_to_that_site_now_A": 2.37, "over_the_lowest_form_eV": {"r²SCAN": 1.48}}, {"form": "J", "emptiest_Si_site_before_it_was_emptied": {"height_A": 0.96, "neighbours_A": {"Co": [2.18], "Si": [2.39, 2.44, 2.46, 2.51, 2.67, 2.7]}, "next_atom_beyond_those_A": 3.3, "Voronoi_volume_A3": 15.0}, "nearest_atom_to_that_site_now_A": 1.88, "host_atoms_well_off_their_sites": 3, "over_the_lowest_form_eV": {"r²SCAN": 1.58}}, {"form": "K", "antisites": ["Co on Si, 5.6 Å from the empty site"], "atoms_between_sites": ["Co", "Si", "Si", "Si", "Si"], "element_of_the_empty_site": "Si", "emptiest_Si_site_before_it_was_emptied": {"height_A": 0.02, "neighbours_A": {"Co": [2.24, 2.26, 2.27], "Si": [2.42, 2.46, 2.46, 2.66]}, "next_atom_beyond_those_A": 2.93, "Voronoi_volume_A3": 13.5}, "nearest_atom_to_that_site_now_A": 2.13, "host_atoms_well_off_their_sites": 5, "over_the_lowest_form_eV": {"r²SCAN": 1.62}}], "main_hops": [{"hop": 1, "between_forms": ["B", "G"], "atoms_that_move_A": [["Si", 1.61]], "Si_at_the_top": {"height_A": 0.78, "neighbours_A": {"Co": [2.12, 2.17]}, "next_atom_beyond_those_A": 2.57, "Voronoi_volume_A3": 17.4, "Bader_charge_e": 0.67}, "top_over_its_two_ends_eV": {"r²SCAN": [1.27, 0.05]}, "top_over_the_lowest_form_eV": {"r²SCAN": 1.41}}, {"hop": 2, "between_forms": ["B", "I"], "atoms_that_move_A": [["Si", 2.23]], "Si_at_the_top": {"height_A": 0.0, "neighbours_A": {"Co": [2.2, 2.2], "Si": [2.34]}, "next_atom_beyond_those_A": 2.78, "Voronoi_volume_A3": 16.3, "Bader_charge_e": 0.32, "moment_muB": -0.0}, "top_over_its_two_ends_eV": {"r²SCAN": [1.45, 0.11]}, "top_over_the_lowest_form_eV": {"r²SCAN": 1.59}}, {"hop": 3, "between_forms": ["J", "D"], "atoms_that_move_A": [["Si", 1.31], ["Co", 1.29], ["Si", 0.89]], "Si_at_the_top": {"height_A": 0.04, "neighbours_A": {"Co": [2.22, 2.22, 2.39], "Si": [2.33]}, "next_atom_beyond_those_A": 2.76, "Voronoi_volume_A3": 14.1, "Bader_charge_e": 0.28}, "top_over_its_two_ends_eV": {"r²SCAN": [0.09, 1.18]}, "top_over_the_lowest_form_eV": {"r²SCAN": 1.66}}, {"hop": 4, "between_forms": ["E", "K"], "atoms_that_move_A": [["Si", 1.76]], "Si_at_the_top": {"height_A": 0.05, "neighbours_A": {"Co": [2.15, 2.17, 2.32], "Si": [2.34, 2.38, 2.56, 2.7]}, "next_atom_beyond_those_A": 3.19, "Voronoi_volume_A3": 13.6, "Bader_charge_e": 0.36}, "top_over_its_two_ends_eV": {"r²SCAN": [0.64, 0.09]}, "top_over_the_lowest_form_eV": {"r²SCAN": 1.71}}, {"hop": 5, "between_forms": ["E", "J"], "atoms_that_move_A": [["Co", 1.33], ["Si", 1.21]], "Co_at_the_top": {"height_A": 0.06, "neighbours_A": {"Si": [2.25, 2.26, 2.3, 2.43]}, "next_atom_beyond_those_A": 2.7, "Voronoi_volume_A3": 14.3, "Bader_charge_e": -0.2, "moment_muB": 0.98}, "top_over_its_two_ends_eV": {"r²SCAN": [0.68, 0.17]}, "top_over_the_lowest_form_eV": {"r²SCAN": 1.75}}, {"hop": 6, "between_forms": ["H", "I"], "atoms_that_move_A": [["Si", 2.43]], "Si_at_the_top": {"height_A": 0.99, "neighbours_A": {"Co": [2.27, 2.36], "Si": [2.37, 2.49, 2.67]}, "next_atom_beyond_those_A": 2.9, "Voronoi_volume_A3": 16.7, "Bader_charge_e": 0.28, "moment_muB": -0.0}, "top_over_its_two_ends_eV": {"r²SCAN": [0.38, 0.34]}, "top_over_the_lowest_form_eV": {"r²SCAN": 1.82}}, {"hop": 7, "between_forms": ["K", "F"], "atoms_that_move_A": [["Si", 1.67]], "Si_at_the_top": {"height_A": 0.19, "neighbours_A": {"Co": [2.13, 2.18, 2.36], "Si": [2.34, 2.48, 2.51]}, "next_atom_beyond_those_A": 2.79, "Voronoi_volume_A3": 13.4, "Bader_charge_e": 0.4}, "top_over_its_two_ends_eV": {"r²SCAN": [0.21, 0.64]}, "top_over_the_lowest_form_eV": {"r²SCAN": 1.83}}, {"hop": 8, "between_forms": ["H", "G"], "atoms_that_move_A": [["Si", 2.48], ["Si", 0.99]], "Si_at_the_top": {"height_A": 1.65, "neighbours_A": {"Co": [2.11, 2.16]}, "next_atom_beyond_those_A": 2.61, "Voronoi_volume_A3": 16.6, "Bader_charge_e": 0.64}, "top_over_its_two_ends_eV": {"r²SCAN": [0.92, 1.0]}, "top_over_the_lowest_form_eV": {"r²SCAN": 2.36}}], "lowest_route_along_[001]": {"hops_in_a_repeat": 7, "repeat_A": {"[001]": 10.63, "[1-30]": 0.0}, "highest_hop": 7, "migration_barrier_eV": {"r²SCAN": 1.83, "PBEsol": 1.63, "RPBE": 1.5}}, "lowest_route_along_[1-30]": {"hops_in_a_repeat": 4, "repeat_A": {"[001]": 0.0, "[1-30]": 8.41}, "highest_hop": 8, "migration_barrier_eV": {"r²SCAN": 2.36, "PBEsol": 1.97, "RPBE": 1.94}}}], "result": {"in the perfect crystal": {"migration_barrier_eV": {"r²SCAN": 1.91, "PBEsol": 1.73, "RPBE": 1.64}}, "along [001]": {"migration_barrier_eV": {"r²SCAN": 1.83, "PBEsol": 1.63, "RPBE": 1.5}}, "along [1-30]": {"migration_barrier_eV": {"r²SCAN": 2.36, "PBEsol": 1.97, "RPBE": 1.94}}, "segregation_energy_eV_negative_if_bound": {"r²SCAN": -1.69, "PBEsol": -1.45, "RPBE": -1.25}, "easiest_top_over_the_lowest_state_in_the_perfect_crystal_eV": {"r²SCAN": 0.14, "PBEsol": 0.19, "RPBE": 0.25}, "easiest_direction_less_the_perfect_crystal_eV": {"r²SCAN": -0.08, "PBEsol": -0.1, "RPBE": -0.14}, "agreement": "The methods agree on the sign. In r²SCAN, PBEsol and RPBE the migration barrier is lower along the boundary. They span 0.06 eV, or 43% of the largest.", "with_the_segregation_energy_counted": {"about": "That difference plus the segregation energy is the change in the activation energy of the flux that this defect carries, while it's dilute and in equilibrium with the perfect crystal. A strongly bound one soon fills its sites, and then gains less. Another defect may carry more.", "easiest_direction_less_the_perfect_crystal_eV": {"r²SCAN": -1.77, "PBEsol": -1.54, "RPBE": -1.39}, "agreement": "The methods agree on the sign. In r²SCAN, PBEsol and RPBE that flux has a lower activation energy along the boundary. They span 0.38 eV, or 21% of the largest."}, "log10_rates": {"about": "The common logarithm of (kT/h) exp(−E/kT), per second, with that migration barrier as E. The prefactor is assumed, and entropies and correlation are left out, so it may be off by a few powers of ten. It's for a defect that is already there.", "at_100_C": {"easiest direction": {"r²SCAN": -11.8, "PBEsol": -9.1, "RPBE": -7.4, "spread": 4.4}, "perfect crystal": {"r²SCAN": -12.9, "PBEsol": -10.5, "RPBE": -9.3, "spread": 3.6}}, "at_400_C": {"easiest direction": {"r²SCAN": -0.6, "PBEsol": 0.9, "RPBE": 1.9, "spread": 2.5}, "perfect crystal": {"r²SCAN": -1.2, "PBEsol": 0.2, "RPBE": 0.9, "spread": 2.1}}}}, "structures": {"of": "the Si vacancy, at the boundary, relaxed in r²SCAN", "cell_A": [[10.6311, 0.0, 0.0], [0.0, 8.4046, 0.0], [0.0, 0.0, 24.8159]], "boundary_at_z_A": 12.41, "symbols": "Co Co Co Co Co Co Co Co Co Co Si Si Si Si Si Si Si Si Si Si Si Si Si Si Si Si Si Si Si Si Co Co Co Co Co Co Co Co Co Co Co Co Co Co Co Co Co Co Co Co Co Co Co Co Co Co Co Co Co Co Co Co Co Co Co Co Co Co Co Co Co Co Co Co Co Co Co Co Si Si Si Si Si Si Si Si Si Si Si Si Si Si Si Si Si Si Si Si Si Si Si Si Si Si Si Si Si Si Si Si Si Si Si Si Si Si Si Si Si Si Si Si Si Si Si Si Si Si Si Si Si Si Si Si Si Si Si Si Si Si Si Si Si Si Si Si Si Si Si Si Si Si Si Si Si Si Si Si Si Si Si Si Si Si Si Si Si Si Si Si Si Si Si", "lowest_form_A": [[2.72, 0.79, 0.03], [8.02, 0.85, 0.06], [5.47, 6.51, 1.22], [7.83, 4.4, 1.83], [2.63, 4.32, 1.97], [8.08, 4.06, 22.85], [5.45, 6.57, 23.54], [0.08, 6.29, 23.7], [10.61, 3.74, 24.37], [4.04, 4.79, 24.64], [3.66, 7.07, 0.01], [0.06, 6.96, 0.96], [9.3, 2.71, 1.14], [1.3, 2.67, 1.15], [3.94, 2.69, 1.15], [6.72, 2.5, 1.17], [1.42, 0.26, 1.95], [9.24, 0.24, 1.96], [4.04, 0.05, 1.97], [6.64, 0.03, 1.98], [1.36, 8.12, 22.98], [9.35, 8.11, 22.99], [9.25, 2.19, 23.51], [1.4, 2.17, 23.52], [6.73, 2.35, 23.58], [3.94, 2.54, 23.59], [6.38, 4.64, 24.62], [8.87, 5.31, 24.75], [1.8, 5.15, 24.79], [7.25, 7.15, 24.79], [5.32, 1.78, 2.73], [10.61, 1.85, 2.81], [2.66, 7.72, 3.64], [8.01, 7.73, 3.68], [10.61, 5.2, 4.46], [5.31, 5.15, 4.58], [7.96, 2.67, 5.34], [2.67, 2.65, 5.36], [10.65, 0.14, 6.23], [5.32, 0.16, 6.22], [2.66, 6.06, 7.02], [7.99, 6.04, 7.06], [0.02, 3.52, 7.83], [5.31, 3.52, 7.96], [2.68, 0.97, 8.84], [7.99, 0.99, 8.81], [0.02, 6.9, 9.65], [5.34, 6.86, 9.64], [8.1, 4.32, 10.46], [2.61, 4.37, 10.4], [2.11, 1.51, 13.48], [10.63, 2.06, 11.31], [-0.04, 4.81, 11.79], [7.99, 1.87, 11.2], [7.83, 7.57, 12.46], [2.8, 7.56, 12.43], [5.41, 2.02, 11.35], [2.78, 3.97, 14.2], [7.84, 4.08, 14.3], [5.29, 6.64, 15.15], [-0.01, 6.52, 15.16], [7.94, 0.73, 15.98], [2.7, 0.71, 15.9], [-0.02, 3.23, 16.83], [5.3, 3.25, 16.88], [2.66, 5.76, 17.71], [7.95, 5.78, 17.73], [0.01, 8.27, 18.52], [5.3, 8.28, 18.58], [7.97, 2.39, 19.41], [2.65, 2.36, 19.38], [10.61, 4.88, 20.21], [5.31, 4.89, 20.29], [8.02, 7.48, 21.14], [2.67, 7.45, 21.15], [10.63, 1.37, 21.95], [5.31, 1.63, 22.03], [2.46, 4.04, 22.76], [9.26, 6.0, 2.79], [1.36, 6.0, 2.82], [3.98, 5.97, 2.89], [6.68, 6.01, 3.01], [9.24, 3.53, 3.63], [6.62, 3.48, 3.67], [1.34, 3.51, 3.67], [3.99, 3.48, 3.68], [1.32, 0.99, 4.52], [4.0, 0.98, 4.51], [6.63, 0.98, 4.51], [9.33, 1.0, 4.54], [1.33, 6.88, 5.34], [4.0, 6.88, 5.35], [9.31, 6.88, 5.38], [6.65, 6.88, 5.4], [1.34, 4.37, 6.15], [9.3, 4.36, 6.16], [3.98, 4.33, 6.23], [6.64, 4.34, 6.25], [9.29, 1.82, 7.04], [1.37, 1.81, 7.07], [3.98, 1.83, 7.1], [6.66, 1.82, 7.07], [1.35, 7.73, 7.93], [9.31, 7.73, 7.91], [4.01, 7.72, 7.93], [6.65, 7.73, 7.93], [9.34, 5.2, 8.69], [1.34, 5.21, 8.66], [6.7, 5.19, 8.74], [3.97, 5.21, 8.7], [9.37, 2.71, 9.48], [4.0, 2.67, 9.65], [1.35, 2.69, 9.52], [6.64, 2.72, 9.56], [4.02, 0.23, 10.62], [6.6, 0.14, 10.61], [9.39, 0.22, 10.52], [1.4, 0.27, 10.62], [1.54, 6.26, 11.12], [9.09, 6.27, 11.11], [3.99, 6.03, 11.17], [6.65, 5.98, 11.2], [4.0, 3.62, 12.18], [1.63, 3.38, 12.25], [9.13, 3.3, 12.61], [6.74, 3.59, 12.32], [10.52, 1.37, 13.4], [1.29, 5.64, 13.51], [9.28, 5.73, 13.52], [6.66, 5.88, 13.59], [3.95, 5.82, 13.57], [9.17, 8.12, 14.33], [1.45, 7.98, 14.35], [6.59, 8.38, 14.28], [4.06, 8.38, 14.2], [1.38, 2.5, 15.31], [9.23, 2.46, 15.2], [6.61, 2.41, 15.22], [4.06, 2.39, 15.2], [1.36, 4.9, 16.02], [3.98, 4.93, 16.03], [9.24, 4.91, 16.04], [6.61, 4.95, 16.08], [9.3, 7.44, 16.85], [6.62, 7.46, 16.87], [3.98, 7.45, 16.89], [1.34, 7.44, 16.85], [9.28, 1.54, 17.7], [6.64, 1.56, 17.73], [1.34, 1.53, 17.68], [3.97, 1.54, 17.7], [9.28, 4.07, 18.54], [1.32, 4.06, 18.54], [6.63, 4.08, 18.57], [3.98, 4.07, 18.58], [1.34, 6.58, 19.41], [9.3, 6.6, 19.4], [6.64, 6.61, 19.45], [3.98, 6.59, 19.44], [9.31, 0.7, 20.2], [1.34, 0.67, 20.23], [6.63, 0.72, 20.27], [4.0, 0.73, 20.28], [1.28, 3.16, 21.04], [9.32, 3.18, 21.08], [3.91, 3.24, 21.08], [6.69, 3.25, 21.11], [1.32, 5.75, 21.84], [6.72, 5.71, 21.88], [9.32, 5.73, 21.91], [3.96, 5.66, 22.04], [6.66, 8.32, 22.74], [4.03, 8.32, 22.77]], "top_of_the_easiest_route_A": [[2.72, 0.79, 0.03], [8.02, 0.85, 0.06], [5.47, 6.51, 1.22], [7.83, 4.4, 1.83], [2.63, 4.32, 1.97], [8.08, 4.06, 22.85], [5.45, 6.57, 23.54], [0.08, 6.29, 23.7], [10.61, 3.74, 24.37], [4.04, 4.79, 24.64], [3.66, 7.07, 0.01], [0.06, 6.96, 0.96], [9.3, 2.71, 1.14], [1.3, 2.67, 1.15], [3.94, 2.69, 1.15], [6.72, 2.5, 1.17], [1.42, 0.26, 1.95], [9.24, 0.24, 1.96], [4.04, 0.05, 1.97], [6.64, 0.03, 1.98], [1.36, 8.12, 22.98], [9.35, 8.11, 22.99], [9.25, 2.19, 23.51], [1.4, 2.17, 23.52], [6.73, 2.35, 23.58], [3.94, 2.54, 23.59], [6.38, 4.64, 24.62], [8.87, 5.31, 24.75], [1.8, 5.15, 24.79], [7.25, 7.15, 24.79], [5.31, 1.78, 2.71], [10.61, 1.85, 2.8], [2.65, 7.71, 3.63], [8.01, 7.72, 3.67], [10.6, 5.18, 4.44], [5.3, 5.14, 4.56], [7.97, 2.66, 5.3], [2.64, 2.64, 5.33], [10.64, 0.11, 6.2], [5.32, 0.14, 6.14], [2.61, 6.01, 7.02], [8.0, 6.01, 7.04], [-0.02, 3.5, 7.86], [5.29, 3.5, 7.85], [2.67, 0.9, 8.7], [8.03, 0.96, 8.72], [-0.02, 6.82, 9.72], [5.29, 6.93, 9.5], [7.84, 4.31, 10.43], [2.56, 4.27, 10.38], [5.35, 2.12, 11.11], [10.74, 1.91, 11.17], [-1.25, 3.44, 12.57], [5.58, 4.66, 12.29], [7.72, 7.76, 12.44], [2.83, 7.53, 12.42], [5.23, 2.5, 13.6], [2.73, 3.98, 14.21], [7.74, 4.15, 14.36], [5.3, 6.73, 15.31], [0.04, 6.6, 15.08], [8.04, 0.78, 16.05], [2.71, 0.69, 16.04], [-0.02, 3.2, 16.7], [5.3, 3.28, 17.01], [2.63, 5.74, 17.73], [8.0, 5.79, 17.76], [0.04, 8.28, 18.56], [5.33, 8.3, 18.65], [8.0, 2.41, 19.44], [2.63, 2.38, 19.41], [10.62, 4.87, 20.19], [5.31, 4.91, 20.34], [8.04, 7.48, 21.16], [2.67, 7.45, 21.18], [10.63, 1.37, 21.96], [5.31, 1.64, 22.04], [2.45, 4.04, 22.78], [9.26, 5.99, 2.78], [1.35, 5.99, 2.81], [3.98, 5.96, 2.87], [6.68, 6.0, 3.0], [9.24, 3.53, 3.61], [6.62, 3.48, 3.65], [1.34, 3.5, 3.66], [3.98, 3.47, 3.67], [1.3, 0.97, 4.49], [3.99, 0.98, 4.48], [6.64, 0.98, 4.47], [9.33, 0.98, 4.52], [1.31, 6.85, 5.32], [3.97, 6.85, 5.33], [9.31, 6.85, 5.36], [6.66, 6.85, 5.37], [1.29, 4.33, 6.15], [9.3, 4.33, 6.16], [3.94, 4.32, 6.18], [6.66, 4.33, 6.2], [9.3, 1.82, 7.01], [1.32, 1.8, 7.02], [3.98, 1.79, 7.01], [6.66, 1.8, 7.0], [1.29, 7.67, 7.94], [9.34, 7.66, 7.9], [3.98, 7.68, 7.8], [6.66, 7.72, 7.82], [9.27, 5.15, 8.75], [1.29, 5.18, 8.68], [6.62, 5.19, 8.67], [3.94, 5.18, 8.68], [9.3, 2.7, 9.59], [3.91, 2.64, 9.46], [1.35, 2.59, 9.43], [6.7, 2.65, 9.41], [3.99, 0.2, 10.47], [6.64, 0.21, 10.32], [9.36, 0.17, 10.4], [1.42, 0.16, 10.54], [1.45, 6.05, 11.19], [9.18, 5.97, 11.23], [4.03, 5.96, 11.11], [6.67, 6.15, 11.09], [3.68, 3.44, 12.14], [1.15, 3.75, 12.35], [7.17, 3.06, 12.34], [5.74, 0.63, 12.59], [9.15, 1.25, 12.58], [1.53, 5.87, 13.58], [9.3, 5.61, 13.58], [6.68, 5.98, 13.67], [4.08, 5.81, 13.62], [9.3, 8.23, 14.41], [1.42, 8.36, 14.24], [6.74, 8.26, 14.57], [4.02, 8.38, 14.29], [1.38, 2.37, 15.13], [9.27, 2.54, 14.94], [6.66, 2.45, 15.38], [3.95, 2.43, 15.4], [1.37, 4.9, 16.0], [3.98, 4.95, 16.07], [9.25, 4.94, 16.05], [6.6, 4.98, 16.15], [9.35, 7.44, 16.9], [6.68, 7.48, 17.01], [3.97, 7.45, 17.0], [1.34, 7.43, 16.84], [9.33, 1.57, 17.75], [6.66, 1.58, 17.78], [1.34, 1.55, 17.68], [3.99, 1.55, 17.78], [9.32, 4.05, 18.5], [1.3, 4.04, 18.5], [6.67, 4.12, 18.63], [3.96, 4.11, 18.65], [1.34, 6.59, 19.43], [9.33, 6.61, 19.43], [6.67, 6.61, 19.49], [3.98, 6.59, 19.47], [9.32, 0.7, 20.22], [1.36, 0.68, 20.25], [6.66, 0.74, 20.31], [3.99, 0.74, 20.32], [1.27, 3.16, 21.06], [9.34, 3.18, 21.1], [3.92, 3.25, 21.1], [6.69, 3.26, 21.12], [1.32, 5.74, 21.84], [6.74, 5.72, 21.9], [9.34, 5.72, 21.91], [3.95, 5.66, 22.07], [6.66, 8.32, 22.76], [4.03, 8.32, 22.79]]}, "run_times": ["search for forms and paths on the learned potential PET-MAD (173 atoms): 16,247 s on 16 vCPUs (AMD EPYC).", "r²SCAN relaxations of forms, paths and saddles in the DFT code, 47 runs (95 to 173 atoms): 194 to 3,247 s each on 8 vCPUs (AMD EPYC).", "search for forms and paths on the learned potential PET-MAD, 13 runs (95 to 173 atoms): 2 to 1,609 s each on 8 vCPUs (AMD EPYC, Intel Xeon).", "r²SCAN single point, with a search for lower electronic states, in the DFT code, 27 runs (95 to 174 atoms): 28 to 75 s each on one H200.", "r²SCAN single point, with a search for lower electronic states, in the DFT code, 5 runs (173 to 324 atoms): 46 to 86 s each on one H100.", "PBEsol stresses of the perfect crystal, for its lattice, in the DFT code (3 atoms): 6 s on 16 vCPUs (AMD EPYC).", "PBEsol single point, with a search for lower electronic states, in the DFT code, 4 runs (173 to 174 atoms): 18 to 25 s each on one H200.", "PBEsol single point, with a search for lower electronic states, in the DFT code, 6 runs (173 atoms): 20 to 24 s each on one H100.", "RPBE stresses of the perfect crystal, for its lattice, in the DFT code (3 atoms): 6 s on 16 vCPUs (AMD EPYC).", "RPBE single point, with a search for lower electronic states, in the DFT code, 4 runs (173 to 174 atoms): 19 to 23 s each on one H200.", "RPBE single point, with a search for lower electronic states, in the DFT code, 6 runs (173 atoms): 22 to 24 s each on one H100.", "r²SCAN single point, with a search for lower electronic states, in the DFT code, 7 runs (95 to 96 atoms): 327 to 537 s each on 8 vCPUs (AMD EPYC).", "r²SCAN single point, with a search for lower electronic states, in the DFT code, in which at least one calculation stopped for want of memory, 4 runs (95 atoms): 444 to 504 s each on 8 vCPUs (AMD EPYC).", "PBEsol single point, with a search for lower electronic states, in the DFT code, 3 runs (95 to 96 atoms): 125 to 149 s each on 8 vCPUs (AMD EPYC).", "RPBE single point, with a search for lower electronic states, in the DFT code, 3 runs (95 to 96 atoms): 136 to 151 s each on 8 vCPUs (AMD EPYC).", "r²SCAN relaxation (95 atoms): 125 s on 8 vCPUs (Intel Xeon).", "r²SCAN relaxation (323 atoms): 18 s on one H100."]}